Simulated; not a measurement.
{"formula": "RaPrCuS3", "space_group": "Cmcm", "property": "Bader charges", "method": {"name": "r²SCAN+rVV10, with Bader's analysis of the density", "program": "our DFT code", "known_error": "In our tests on ten compounds of lanthanides with 4f in the core, our DFT code's charge on the lanthanide was 0.03 to 0.08 e higher than VASP's, and no other element's differed by more."}, "notes": ["A Bader charge is not an oxidation state: in a salt it's usually smaller, and in an alloy it also counts how the atoms share the space.", "Our own script averages the atoms' charges, and gives any maximum of the density on a bond between two like atoms of a non-metal or metalloid to those atoms.", "The values leave out spin–orbit coupling.", "The remaining notes are on the crystal's structure and ground state.", "Nearly all the compounds of Ra from which the hull is built are copies of like elements' compounds, so a missing competing phase is likelier than usual.", "Pr is calculated as trivalent, with its 4f electrons held in the core, so their moment and levels are left out. Its PAW file is pslibrary's, regenerated with an added f projector that was set by agreement with VASP.", "r²SCAN+rVV10 puts Cu's and Ag's filled d levels too high, so such a compound's gap is typically 0.6 to 1.1 eV too narrow, and can close.", "The ground state's values with spin–orbit coupling are our DFT code's without it, plus the changes that VASP finds in r²SCAN, since our DFT code can't add it with our PAW files that hold 4f electrons in the core."], "structure": {"cell": {"a": 4.13, "b": 13.791, "c": 10.63}, "sites": [["Ra", "4c", 0, 0.2578, 0.25], ["Pr", "4a", 0, 0, 0], ["Cu", "4c", 0, 0.5347, 0.25], ["S", "4c", 0, 0.937, 0.25], ["S", "8f", 0, 0.3666, 0.5706]], "relaxed_in": "r²SCAN+rVV10", "starting_structure": "a guess, made by putting other elements into another crystal's structure, with its cell estimated from like compounds, by learned potentials and a fit to DFT's volumes"}, "values": {"mean_charges_e": {"Ra": 1.52, "Pr": 1.93, "Cu": 0.4, "S": -1.28}, "mean_basin_volumes_Å3": {"Ra": 29.9, "Pr": 19.1, "Cu": 14.1, "S": 29.4}}, "ground_state": {"method": "r²SCAN+rVV10", "program": "our DFT code", "energy_above_hull_meV_per_atom": 0, "magnetic_order_without_4f_moments": "none"}, "run_times": {"this_property": ["Our DFT code, r²SCAN+rVV10 single point with Bader charges (12 atoms, 144 k-points): 27 s on 4 vCPUs (AMD EPYC)."]}}